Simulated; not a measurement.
{"film": "amorphous In–Zn oxide (In:Zn = 1:2)", "defect": "one added F", "series": "Added F atoms in amorphous In–Zn oxide (In:Zn = 1:2), from site to site", "method": "Plane-wave PAW DFT in our DFT code, at the one k-point (¼, ¼, ¼) and at the film's own fixed lattice. r²SCAN found the structures, with the middle of a smooth cutoff at 330 eV in the searches and then at 540 eV. HSE06, DD-PBE0 and HISS are single points at those structures, at 510 eV. DD-PBE0 has 1/ε∞ = 0.249 of exact exchange, by the film's calculated ε∞, and HISS is a double range-separated hybrid. An even number of electrons was relaxed without spin, and then tested for a lower magnetic state in r²SCAN, but not in the hybrids. \"HSE06, relaxed\" is no single point, but has each structure converged again in HSE06. At each charge DFT relaxed starting structures about the site. Where a first round of those gave a form of the wanted sort, with an even number of electrons, a learned potential proposed more. The lowest form of that sort was taken, which needn't be the lowest in the cell. Where hops were searched, it then settled, step by step, into any lower minimum that it reaches with its charge kept, either over less than 0.2 eV or, if that minimum is no hop away, by a way no higher than its lowest hop. The film wasn't annealed about it. Only the ion F⁻ was searched, between the film's atoms or in the place of an O that it pushes out. The first starts lay within about 3.5 Å of the chosen O, and were followed wherever they relaxed to. A hop moves the defect by over 1.5 Å, or changes which anions are bonded to each other. It keeps its charge all the way, and in r²SCAN has a barrier back of at least 0.15 eV. Ways on which the charge leaves for a band weren't aimed at, and don't count. A move of under 2.5 Å counts only if the ion both loses a metal and gains one. Changing places with an O was hardly searched. A hop may only cross the void that it's in, and leaving that can take several times as much, so the lowest doesn't show how mobile it is. A hop's barrier is r²SCAN's highest saddle over the start, with no zero-point energy or correction for images. Where it has several, those within 0.1 eV of that one were tested too, and some lower ones, as where its prefactor is large. Its rate adds the waiting time over any of them that lengthens the wait by a quarter or more in some method. An untested one may still be the slowest. A rate is along that one way, and counts no time in any minimum but the start. A hop's end may fall further. A single hop may be undone, so these aren't the activation energies of diffusion. Climbing-image nudged elastic bands (NEBs) ran towards the likeliest neighbouring minima. A saddle was sought at each hump, and any that converged was relaxed down both sides, until saddles, or NEBs with no hump, joined the two ends, or a few rounds had run. The lowest hops found are given, with each sort of end in turn. Rates are from harmonic transition-state theory with quantum modes and no thermal expansion, times Skodje and Truhlar's tunnelling factor for a parabolic barrier. A prefactor is one saddle's rate divided by exp(−barrier/kT), so it includes the zero-point energy, which the barrier leaves out. Every method's rate has r²SCAN's prefactor, in which any other mode within 15 cm⁻¹ of zero counts as 15. The modes are the whole cell's, at the lower cutoff. Structures and charges are r²SCAN's. A way that was still unjoined after a few rounds of NEBs was dropped, unless those put it under every joined hop, in which case more were run. In, Ga and Zn count as bonded to O, F or N within 2.65, 2.35 and 2.5 Å, and to Cl within 0.35 more. Two anions are bonded within 2.1 Å, or 2.3 with Cl. A metal's count of O leaves out an added O₂. Its bond to O is broken or made if it passes that length by 0.15 Å on both sides.", "film's_making": "The film is modelled by 7 cubic, periodic and stoichiometric cells of 156 atoms, with no surface and no hydrogen of their own. A learned potential cooled each from a melt, at 10 K/ps from 1,900 to 700 K, at no pressure. 1 more of this film's cells was dropped for beginning to crystallise. r²SCAN relaxed the cells to zero pressure, though a cube keeps a shear stress of about 1 GPa, and aged them: it put a vacancy (neutral, and +2) or a proton at each O, or a hydride beside each metal atom, relaxed, undid that and relaxed again, and kept any form that was over 0.04 eV lower with no O–O or metal–metal bond. A wider search can still find lower ones. A sputtered or ALD film isn't made so, and its structure may differ.", "known_errors": "At 14 sites of seven such defects in two compositions, r²SCAN's search was repeated with about twice the starts and paths. Two, of F and Cl in an O's place, found lower starts and hadn't ended. Of the others' 14 lowest barriers, eight stayed within 0.05 eV, and six fell, by 3 to 23%, so a lower hop is often missed. Converged again in cells four times as large, in r²SCAN at the lower cutoff, 13 barriers moved by 0.06 eV (root mean square; 4% of their mean), and one of them by about 20%. Another, which moves 26 atoms, didn't converge there. At the same structures, 94 r²SCAN barriers, none of them O₂'s, differed in VASP by 0.05 eV (root mean square; 4% of their mean), and the oxide ion's by 9%. Against the RPA at the same structures, 131 barriers of F, Cl, N₂ and the oxide ion differed by 8% in r²SCAN, 4% in HSE06, 5% in DD-PBE0 and 14% in HISS (root mean squares, over their mean of 1.3 eV). These defects' prefactors weren't tested, and nor was the harmonic approximation.", "lab_check": "We know of no measured barrier or rate that is surely this defect's, so these values are unchecked.", "cell": {"atoms": "In24 Zn48 O84", "side_Å": 12.44, "film's_density_g/cm³": 6.17}, "site": "cell 7, site 140, an O that was chosen at random, apart from its cell's others", "charges": [{"charge": "−1", "start": {"it_is": "a fluoride ion", "its_anions": [{"atom": "F", "its_metals_(and_how_many_O_each_has)": "Zn at 1.97 Å (3 O), Zn at 2.05 Å (3 O), Zn at 2.40 Å (4 O)", "Bader_charge_e": -0.79}]}, "search": "21 relaxations at neighbouring places, 26 NEBs and 23 saddles, some of which may be the same", "hops": [{"hop": "F moves to another place", "its_move_Å": 3.0, "its_metals": {"kept": "none", "lost": "Zn3", "gained": "InZn2"}, "saddles_on_the_way": 2, "at_the_highest": "a rearrangement on the way", "film's_change": {"furthest_move": "F by 3.00 Å", "move_over_0.5_Å": "1 F, 3 O and 2 Zn", "bonds_broken": "2 Zn–O", "bonds_made": "2 Zn–O"}, "saddle": {"its_unstable_mode_moves_most": "O", "its_anions": [{"atom": "F", "its_metals_(and_how_many_O_each_has)": "Zn at 2.06 Å (4 O), In at 2.17 Å (5 O), Zn at 2.22 Å (4 O)", "Bader_charge_e": -0.8}], "moving_O's_metals": "In at 2.04 Å (5 O), In at 2.07 Å (5 O), Zn at 2.45 Å (5 O), Zn at 2.50 Å (4 O)", "atoms_within_3.5_Å_of_the_moving_O_xyz": "O 0.00 0.00 0.00; In 1.33 1.02 -1.16; In 0.51 -0.69 1.89; Zn 0.79 -2.19 -0.78; F -1.50 0.12 1.95; Zn -1.54 1.81 0.77; O 2.05 -0.98 -1.55; O -0.03 2.34 -2.01; O 2.07 -2.20 0.87; O 1.24 1.23 2.66; O -0.69 -2.35 2.44; O -0.82 -3.19 -1.07; O 2.45 2.45 -0.26", "imaginary_wavenumber_cm⁻¹": 137}, "end": {"it_is": "a fluoride ion", "its_anions": [{"atom": "F", "its_metals_(and_how_many_O_each_has)": "Zn at 2.03 Å (3 O), In at 2.18 Å (5 O), Zn at 2.30 Å (4 O)", "Bader_charge_e": -0.8}]}, "end_over_the_start_eV": {"r²SCAN": 0.92, "HSE06": 0.96, "DD-PBE0": 0.96, "HISS": 1.05, "HSE06, relaxed": 0.94}, "barrier_eV": {"r²SCAN": 1.12, "HSE06": 1.15, "DD-PBE0": 1.15, "HISS": 1.24, "HSE06, relaxed": 1.13}, "barrier's_range_across_methods": {"eV": 0.12, "percent_of_their_mean": 10}, "zero-point_change_eV": -0.04, "other_saddles_that_slow_it": [{"over_r²SCAN's_highest_eV": {"r²SCAN": -0.07, "HSE06": -0.08, "DD-PBE0": -0.08, "HISS": -0.07}, "imaginary_wavenumber_cm⁻¹": 80, "zero-point_change_eV": -0.04, "prefactor_THz": {"100 °C": 250.0, "250 °C": 240.0, "400 °C": 240.0}}], "rates": {"100 °C": {"prefactor_THz": 1100.0, "log10_of_the_rate_per_second": {"r²SCAN": -0.2, "HSE06": -0.6, "DD-PBE0": -0.6, "HISS": -1.9, "HSE06, relaxed": -0.4}, "range_in_decades": 1.6}, "250 °C": {"prefactor_THz": 1100.0, "log10_of_the_rate_per_second": {"r²SCAN": 4.0, "HSE06": 3.7, "DD-PBE0": 3.7, "HISS": 2.8, "HSE06, relaxed": 3.8}, "range_in_decades": 1.2}, "400 °C": {"prefactor_THz": 1100.0, "log10_of_the_rate_per_second": {"r²SCAN": 6.3, "HSE06": 6.1, "DD-PBE0": 6.1, "HISS": 5.4, "HSE06, relaxed": 6.2}, "range_in_decades": 0.9}}, "notes": ["Its prefactor is unusually large, as the modes are much softer at the saddle. The harmonic rate may be too high.", "Its rates count the other saddle given too, while the barrier and the prefactor beside them are those of r²SCAN's highest alone. A height over it is from single points at both saddles, as the search left them, with spin tested only at a narrow gap. Relaxed HSE06 takes HSE06's."]}, {"hop": "F moves to another place", "its_move_Å": 4.38, "its_metals": {"kept": "none", "lost": "Zn3", "gained": "In3Zn"}, "saddles_on_the_way": 1, "film's_change": {"furthest_move": "F by 4.38 Å", "move_over_0.5_Å": "1 F, 2 O and 1 Zn", "bonds_broken": "1 In–O and 2 Zn–O", "bonds_made": "1 In–O and 2 Zn–O"}, "saddle": {"its_unstable_mode_moves_most": "F", "its_anions": [{"atom": "F", "its_metals_(and_how_many_O_each_has)": "Zn at 1.98 Å (4 O), In at 2.03 Å (5 O)", "Bader_charge_e": -0.81}], "atoms_within_3.5_Å_of_the_moving_F_xyz": "F 0.00 0.00 0.00; Zn 0.27 -1.24 -1.52; In -0.95 1.04 1.47; O 1.93 -1.45 -0.25; O 0.98 0.44 -2.25; O -1.47 2.05 -0.30; O -1.91 -0.80 1.67; Zn 2.11 -0.78 1.54; O 0.67 -0.16 2.66; Zn -1.74 -2.12 0.21; In 0.07 2.27 -1.70; O -1.58 -1.78 -1.99; In 2.91 0.01 -1.33; O 0.26 2.77 1.99; O -0.33 -3.45 -0.10", "imaginary_wavenumber_cm⁻¹": 103}, "end": {"it_is": "a fluoride ion", "its_anions": [{"atom": "F", "its_metals_(and_how_many_O_each_has)": "In at 2.23 Å (5 O), In at 2.28 Å (5 O), Zn at 2.36 Å (4 O), In at 2.43 Å (5 O)", "Bader_charge_e": -0.82}]}, "end_over_the_start_eV": {"r²SCAN": -0.16, "HSE06": -0.09, "DD-PBE0": -0.09, "HISS": 0.05, "HSE06, relaxed": -0.11}, "barrier_eV": {"r²SCAN": 1.52, "HSE06": 1.58, "DD-PBE0": 1.58, "HISS": 1.7, "HSE06, relaxed": 1.56}, "barrier's_range_across_methods": {"eV": 0.18, "percent_of_their_mean": 11}, "zero-point_change_eV": -0.02, "rates": {"100 °C": {"prefactor_THz": 140.0, "log10_of_the_rate_per_second": {"r²SCAN": -6.4, "HSE06": -7.2, "DD-PBE0": -7.2, "HISS": -8.8, "HSE06, relaxed": -6.9}, "range_in_decades": 2.4}, "250 °C": {"prefactor_THz": 140.0, "log10_of_the_rate_per_second": {"r²SCAN": -0.5, "HSE06": -1.1, "DD-PBE0": -1.1, "HISS": -2.2, "HSE06, relaxed": -0.8}, "range_in_decades": 1.7}, "400 °C": {"prefactor_THz": 140.0, "log10_of_the_rate_per_second": {"r²SCAN": 2.7, "HSE06": 2.3, "DD-PBE0": 2.3, "HISS": 1.4, "HSE06, relaxed": 2.5}, "range_in_decades": 1.3}}}], "barriers_of_the_other_hops_that_were_found,_in_r²SCAN_at_the_lower_cutoff_eV": [1.58, 1.87], "notes": ["r²SCAN's search also met a minimum 0.16 eV under the start, with the defect 4.4 Å away and 4 of the atoms moved by over 0.5 Å."]}], "note_on_the_runs": "A run of rough relaxations has up to four, with the time of all and the steps of the longest.", "run_times": ["rough r²SCAN relaxations of a search, in our DFT code, 6 runs (157 atoms): 123 to 1,159 s each on 4 vCPUs (AMD EPYC, Intel Xeon).", "rough r²SCAN bands, with their saddles and descents, in our DFT code, 26 runs (157 atoms): 462 to 3,977 s each on 4 vCPUs (AMD EPYC, Intel Xeon).", "r²SCAN saddle search and single point, in our DFT code, 2 runs (157 atoms): 285 to 677 s each on 8 vCPUs (Intel Xeon).", "single points in HSE06, DD-PBE0, HISS, with the search for lower states, in our DFT code, 4 runs (157 atoms): 39 to 53 s each on one H100.", "HSE06 saddle search and single point, in our DFT code, 2 runs (157 atoms): 31 to 36 s each on one H100.", "r²SCAN relaxation and single point, in our DFT code, 2 runs (157 atoms): 137 to 354 s each on 8 vCPUs (AMD EPYC, Intel Xeon).", "HSE06 relaxation and single point, in our DFT code, 2 runs (157 atoms): 27 to 38 s each on one H100.", "the whole cell's rough r²SCAN force constants, by finite differences, in our DFT code, 4 runs (157 atoms): 163 to 183 s each on one H100.", "single points in r²SCAN, HSE06, DD-PBE0, HISS, with the search for lower states, in our DFT code, 2 runs (157 atoms): 41 s each on one H100."]}